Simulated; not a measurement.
{"series": "Wet etching by OH⁻, with 3 further water molecules: Ge–GeH₃, with H or F on the centre", "what_changes": "the number of F groups on the centre", "about": "These values are gathered from the members' own records, and the series may have further members that aren't given here. A pair of members is compared in the methods that have both. The methods disagree on it if two put it in opposite orders, each by more than any stated margin, and it's otherwise too close to tell if one is within that margin. Signs are counted likewise. A percentage is null where the mean size is within the margin. Agreement between methods doesn't show that they're right.", "quantities": [{"quantity": "the free-energy barrier at 25 °C, in kJ/mol, as the largest rise from the separate reactants, their complex or an intermediate", "methods_and_checks": ["Each cluster is a free molecule, whose name gives the bond that breaks after a dash, or as atoms 1 and 2 of its SMILES, and one step's rate isn't a film's etch rate. The functionals' values are def2-TZVPD single points by PySCF 2.15.1, in SMD water unless another continuum is named, on B3LYP-D4's structures, which a learned potential proposed, and with B3LYP-D4's vibrations. Any CCSD(T) is Psi4 1.11's DLPNO, with MP2's correction to the basis limit and ωB97M-V's solvation. The separate reactants are the cluster alone, and the etchant with its waters, each at 1 mol/L but for water, which is pure. Every method's barrier is along the path whose top is the lowest found by ωB97M-V, though it may start from a minimum beside that path, and every method's highest free energy is on that same path, which needn't be the lowest by the other methods. These calculations missed their check against measurements. ωB97M-V's barriers are 13 kJ/mol (17%) off on average for molecules in water, and order 49 of 53 clearly different pairs rightly, but its differences are about as far off as the measured ones are large. Against films' etch rates it's 27 kJ/mol (30%) off for Si, Ge and their compounds, and 44 (54%) too low for metals' oxides. It orders only 24 of 35 clear pairs of films rightly, and wrongly makes nitride faster than silica in dilute HF, and Ge slower than Si in H₂O₂.", "Water's own path also runs in such a bath, so a barrier above water's doesn't mean that this etchant slows the step."], "members": [{"member": "GeH₃–GeH₃", "note": "Direct.", "ωB97M-V": 104.8, "PBE0-D3(BJ)": 101.4, "r²SCAN-D4": 92.7, "LC-ωPBE-D3(BJ)": 114.1, "CCSD(T)": 105.2, "ωB97M-V in C-PCM": 92.6}, {"member": "GeH₂F–GeH₃", "note": "Associative.", "ωB97M-V": 83.2, "PBE0-D3(BJ)": 75.5, "r²SCAN-D4": 70.8, "LC-ωPBE-D3(BJ)": 89.4, "ωB97M-V in C-PCM": 77.4}, {"member": "GeF₃–GeH₃", "note": "Associative.", "ωB97M-V": 137.7, "PBE0-D3(BJ)": 134.0, "r²SCAN-D4": 125.2, "LC-ωPBE-D3(BJ)": 147.5, "ωB97M-V in C-PCM": 128.2}], "agreement": {"margin": 4.0, "all methods": {"on_each_member's_sign": {"agree": 3, "disagree": 0}, "on_each_pair's_order": {"agree": 3, "disagree": 0}}, "PBE0-D3(BJ) against ωB97M-V": {"on_each_member's_sign": {"agree": 3, "disagree": 0}, "on_each_pair's_order": {"agree": 3, "disagree": 0}, "mean_difference": -4.93, "mean_absolute_difference_as_percent_of_the_mean_size": 4.5, "mean_absolute_difference_in_changes_between_members_as_percent_of_their_mean_size": 7.9}, "r²SCAN-D4 against ωB97M-V": {"on_each_member's_sign": {"agree": 3, "disagree": 0}, "on_each_pair's_order": {"agree": 3, "disagree": 0}, "mean_difference": -12.3, "mean_absolute_difference_as_percent_of_the_mean_size": 11.4, "mean_absolute_difference_in_changes_between_members_as_percent_of_their_mean_size": 0.7}, "LC-ωPBE-D3(BJ) against ωB97M-V": {"on_each_member's_sign": {"agree": 3, "disagree": 0}, "on_each_pair's_order": {"agree": 3, "disagree": 0}, "mean_difference": 8.43, "mean_absolute_difference_as_percent_of_the_mean_size": 7.8, "mean_absolute_difference_in_changes_between_members_as_percent_of_their_mean_size": 6.6}, "ωB97M-V in C-PCM against ωB97M-V": {"on_each_member's_sign": {"agree": 3, "disagree": 0}, "on_each_pair's_order": {"agree": 3, "disagree": 0}, "mean_difference": -9.17, "mean_absolute_difference_as_percent_of_the_mean_size": 8.4, "mean_absolute_difference_in_changes_between_members_as_percent_of_their_mean_size": 11.7}}}, {"quantity": "the path's highest free energy above the separate reactants at 25 °C, in kJ/mol", "methods_and_checks": ["Each cluster is a free molecule, whose name gives the bond that breaks after a dash, or as atoms 1 and 2 of its SMILES, and one step's rate isn't a film's etch rate. The functionals' values are def2-TZVPD single points by PySCF 2.15.1, in SMD water unless another continuum is named, on B3LYP-D4's structures, which a learned potential proposed, and with B3LYP-D4's vibrations. Any CCSD(T) is Psi4 1.11's DLPNO, with MP2's correction to the basis limit and ωB97M-V's solvation. The separate reactants are the cluster alone, and the etchant with its waters, each at 1 mol/L but for water, which is pure. Every method's barrier is along the path whose top is the lowest found by ωB97M-V, though it may start from a minimum beside that path, and every method's highest free energy is on that same path, which needn't be the lowest by the other methods. These calculations missed their check against measurements. ωB97M-V's barriers are 13 kJ/mol (17%) off on average for molecules in water, and order 49 of 53 clearly different pairs rightly, but its differences are about as far off as the measured ones are large. Against films' etch rates it's 27 kJ/mol (30%) off for Si, Ge and their compounds, and 44 (54%) too low for metals' oxides. It orders only 24 of 35 clear pairs of films rightly, and wrongly makes nitride faster than silica in dilute HF, and Ge slower than Si in H₂O₂.", "Water's own path also runs in such a bath, so a barrier above water's doesn't mean that this etchant slows the step."], "members": [{"member": "GeH₃–GeH₃", "ωB97M-V": 104.8, "PBE0-D3(BJ)": 101.4, "r²SCAN-D4": 92.7, "LC-ωPBE-D3(BJ)": 114.1, "CCSD(T)": 105.2, "ωB97M-V in C-PCM": 92.6}, {"member": "GeH₂F–GeH₃", "ωB97M-V": 78.1, "PBE0-D3(BJ)": 75.5, "r²SCAN-D4": 66.2, "LC-ωPBE-D3(BJ)": 88.7, "ωB97M-V in C-PCM": 63.2}, {"member": "GeF₃–GeH₃", "ωB97M-V": 75.2, "PBE0-D3(BJ)": 78.9, "r²SCAN-D4": 60.1, "LC-ωPBE-D3(BJ)": 90.1, "ωB97M-V in C-PCM": 48.6}], "agreement": {"margin": 4.0, "all methods": {"on_each_member's_sign": {"agree": 3, "disagree": 0}, "on_each_pair's_order": {"agree": 2, "disagree": 0, "too_close_to_tell": 1}}, "PBE0-D3(BJ) against ωB97M-V": {"on_each_member's_sign": {"agree": 3, "disagree": 0}, "on_each_pair's_order": {"agree": 2, "disagree": 0, "too_close_to_tell": 1}, "mean_difference": -0.767, "mean_absolute_difference_as_percent_of_the_mean_size": 3.8, "mean_absolute_difference_in_changes_between_members_as_percent_of_their_mean_size": 24.0}, "r²SCAN-D4 against ωB97M-V": {"on_each_member's_sign": {"agree": 3, "disagree": 0}, "on_each_pair's_order": {"agree": 2, "disagree": 0, "too_close_to_tell": 1}, "mean_difference": -13.0, "mean_absolute_difference_as_percent_of_the_mean_size": 15.1, "mean_absolute_difference_in_changes_between_members_as_percent_of_their_mean_size": 10.8}, "LC-ωPBE-D3(BJ) against ωB97M-V": {"on_each_member's_sign": {"agree": 3, "disagree": 0}, "on_each_pair's_order": {"agree": 2, "disagree": 0, "too_close_to_tell": 1}, "mean_difference": 11.6, "mean_absolute_difference_as_percent_of_the_mean_size": 13.5, "mean_absolute_difference_in_changes_between_members_as_percent_of_their_mean_size": 18.9}, "ωB97M-V in C-PCM against ωB97M-V": {"on_each_member's_sign": {"agree": 3, "disagree": 0}, "on_each_pair's_order": {"agree": 2, "disagree": 0, "too_close_to_tell": 1}, "mean_difference": -17.9, "mean_absolute_difference_as_percent_of_the_mean_size": 20.8, "mean_absolute_difference_in_changes_between_members_as_percent_of_their_mean_size": 48.6}}}]}